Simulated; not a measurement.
{"reaction": "RhH(CO)4 + CH3SH → Rh(CH3S)(CO)4 + H2", "what": "Protolysis in the gas: the CH3S of CH3SH takes the place of H on Rh, and that leaves with its H.", "about": "One reaction of two uncharged molecules in the gas. The first is a precursor for atomic layer or chemical vapour deposition, a fragment of one or the product of its earlier exchanges, and the other a co-reactant, etchant, by-product or radical that it may meet. Such reactions run where doses overlap, and are only analogues of those on a surface. The reaction was listed by rule, so the same pair may react faster in another way, and its molecules may never have been made. Each is taken as a monomer, though some, such as BH3 and many of Al's, dimerise. Formulas show which atoms are joined, and no multiple bonds.", "method": {"program": "PySCF 2.15.1, in Gaussian basis sets with density fitting. Elements beyond Kr have scalar-relativistic core potentials, and lighter ones no relativity.", "search": "The learned potential OrbMol-v2 searched each molecule's shapes, conformers and spins. It sought the path from random guesses with the bonds half made, and by drawing the free molecules together, and followed each saddle down on both sides. Isomers of one complex are taken to interconvert freely.", "structures": "The lowest few forms of each molecule and the lowest path's saddles were relaxed in ωB97X-D3(BJ), in def2-TZVP with def2-SVP on C and H. So were that path's intermediates, and the reactants' complex and the deepest one where the potential binds them by over 34 kJ/mol, in one whole spin. That functional also gave the harmonic vibrations (by finite differences), the dipoles, the Mayer bond orders and the Hirshfeld charges, whose free atoms are spherical, spin-restricted Hartree–Fock ones.", "energies": "Single points on those structures in def2-TZVPD, with no counterpoise correction. ωB97M-V is the main method, and each molecule has the spin that is lowest in it. Open shells are unrestricted, and so is a singlet saddle, pair's complex or molecule with a partly filled d shell, where ωB97X-D3(BJ) finds that lower. Those states were tested for stability only in that functional, from which the others start. The d⁰ molecules of Cr, Ru and Os were tested too, unless a doubt says otherwise, but are taken as open shells only where all four functionals prefer that by 8 kJ/mol or more, since exact exchange favours it. Other singlet molecules are restricted and untested. r²SCAN has no exact exchange, and usually puts barriers too low. Spin–orbit coupling is left out, but for the levels of free O, OH and halogen atoms, which are from separate first-order PBE0 runs in our DFT code.", "CCSD(T)": "On restricted Hartree–Fock orbitals with a frozen core, in def2-TZVPP, plus MP2's change on going to def2-QZVPP. It isn't extrapolated to a complete basis. Transition metals' outer s and p shells, and the d shells of Ga to Br and In to I, are correlated in these valence bases with no counterpoise correction, which overbinds their saddles and complexes (by up to 26 kJ/mol, or 39%, in a few tests in MP2).", "thermal_terms": "Ideal gases at 1 bar, of rigid rotors with unscaled harmonic vibrations, each in one conformer. The entropy of modes under about 100 cm⁻¹ is damped by Grimme's formula. All the methods share these terms."}, "known_errors": ["Against measurements on small molecules, ωB97M-V missed three of our five marks. Its reaction enthalpies are off by 7 kJ/mol on average (8%) in 27 cases with no transition metal, which passed, and by 20 (24%) in 14 with one, which missed. Its 16 rates of abstraction are off threefold on average, which passed. Its 12 other rates are off twentyfold, and their changes between like cases by 106%, which missed. The worst are its only two of transition metals: Ti(NMe2)4 with NH3 is ten million times too slow, for no known reason, and Fe(CO)4 with H2, which changes spin, 20,000 times too fast. Its 20 activation energies are off by 7 kJ/mol (42%), which missed. In that order CCSD(T), which lacks that Ti case, is off by 6%, 16%, elevenfold, eightfold and 21%. Four more cases have no calculated rate. Nearly all the rates are of silanes and germanes, and none is of Mo, W, Ru, Rh or Ir, nor of an exchange between centres, a silylation, an addition to an oxo or a transfer of O.", "In 47 random cases with a rate, most of them small, a separate search from other random starts gave one over ten times higher in 1 (2%), by 300,000 times, and over ten times lower in 2.", "DFT refines only the potential's lowest saddle for a stage, unless that fails. "], "molecules": {"RhH(CO)4": {"spin": "singlet", "reacting_bonds": ["Rh–H 1.58 Å, order 0.78"], "charges_e": ["Rh +0.16"], "dipole_D": 0.74, "symmetry_number": 3}, "CH3SH": {"spin": "singlet", "reacting_bonds": ["H–S 1.34 Å, order 0.98"], "dipole_D": 1.59, "symmetry_number": 1}, "Rh(CH3S)(CO)4": {"spin": "singlet", "reacting_bonds": ["Rh–S 2.38 Å, order 0.94"], "charges_e": ["Rh +0.20"], "dipole_D": 2.26, "symmetry_number": 1}, "H2": {"spin": "singlet", "reacting_bonds": ["H–H 0.76 Å, order 1.00"], "dipole_D": 0.0, "symmetry_number": 2}}, "reaction_enthalpy_at_298_K_kJ_mol": {"ωB97M-V": 19.2, "PW6B95-D3(BJ)": 10.9, "PBE0-D3(BJ)": 15.9, "r²SCAN-D4": 9.5, "CCSD(T)": 12.5, "range": "9.7 kJ/mol, 71% of their mean size", "signs": "agree"}, "of_which_zero_point_kJ_mol": -12.9, "reaction_entropy_at_298_K_J_mol_K": -43.3, "ωB97M-V_reaction_free_energy_at_1_bar_kJ_mol": {"100 °C": 35.8, "200 °C": 40.4, "300 °C": 44.7, "400 °C": 48.9}, "paths": [{"whole_spin": "singlet", "tries": 128, "path": "The lowest that one search found, which DFT didn't confirm whole, so it has no rate. A lower one may exist.", "another_search": "Those tries were in two searches, of which the other gave a path that DFT didn't confirm whole.", "stages": [{"no_saddle_in_DFT": "The potential has one between the reactants' complex and the products' complex. DFT converged one from it, but its descents didn't reach those minima.", "electronic_energy_of_the_potentials_saddle_over_the_free_reactants_kJ_mol": {"ωB97M-V": 273.8, "PW6B95-D3(BJ)": 269.1, "PBE0-D3(BJ)": 273.9, "r²SCAN-D4": 273.3, "range": "4.8 kJ/mol, 2% of their mean size", "signs": "agree"}}]}], "run_times": ["search over shapes, conformers and spins, with the learned potential OrbMol-v2, 4 runs (2 to 14 atoms): 12 to 50 s each on 4 vCPUs (AMD EPYC, Intel Xeon).", "ωB97X-D3(BJ) relaxations and vibrations, and single points in four functionals, in PySCF, 2 runs (10 to 14 atoms): 770 to 3,740 s each on 8 vCPUs (AMD EPYC, Intel Xeon).", "ωB97X-D3(BJ) relaxations and vibrations, and single points in four functionals, in PySCF, 2 runs (2 to 6 atoms): 8 to 39 s each on 4 vCPUs (AMD EPYC).", "search for a reaction's path, with the learned potential OrbMol-v2, 2 runs (16 atoms): 394 to 443 s each on 16 vCPUs (AMD EPYC, Intel Xeon).", "ωB97X-D3(BJ) saddle search and vibrations, and single points in four functionals, in PySCF, 2 runs (16 atoms): 4,586 to 6,475 s each on 16 vCPUs (AMD EPYC).", "CCSD(T) in a triple-zeta basis, and MP2 in that and a quadruple-zeta one, in PySCF (10 atoms): 1,965 s on 16 vCPUs (AMD EPYC).", "CCSD(T) in a triple-zeta basis, and MP2 in that and a quadruple-zeta one, in PySCF, 2 runs (2 to 6 atoms): 4 to 28 s each on 4 vCPUs (AMD EPYC).", "CCSD(T) in a triple-zeta basis, and MP2 in that and a quadruple-zeta one, in PySCF (14 atoms): 5,224 s on 32 vCPUs (AMD EPYC)."]}